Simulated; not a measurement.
{"series": "The 180° wall on (21-30), an IDB* with a kink every 2½ cells, whose step moves those kinks, in AlN, on its own relaxed lattice, with a defect at (0.333, 0.667, 0) of the non-polar parent's cell, in a supercell of 216 sites", "what_changes": "the defect", "about": "These values are gathered from the members' own records, and the series may have further members that aren't given here. A pair of members is compared in the methods that have both. The methods disagree on it if two put it in opposite orders, each by more than any stated margin, and it's otherwise too close to tell if one is within that margin. Signs are counted likewise. A percentage is null where the mean size is within the margin. Agreement between methods doesn't show that they're right.", "quantities": [{"quantity": "the defect's binding energy to the wall, in eV", "methods_and_checks": ["Plane-wave PAW DFT at 0 K in the DFT code. The structures are r²SCAN+rVV10's, and the other methods are single points on those, scaled to their own lattices. No measured binding energy was found. In cells of 1.5 to 2.25 times the area, those of 54 cases in wurtzites changed on average by 7% of their mean size (one more took another form), three in PbTiO₃ by 27% and nine in HfO₂ by 23%."], "members": [{"member": "B in place of Al, neutral", "r²SCAN+rVV10": 0.217, "r²SCAN": 0.223, "PBEsol": 0.199, "LDA": 0.197, "HSE06": 0.223}, {"member": "Be in place of Al, with a charge of −1", "r²SCAN+rVV10": 0.155, "r²SCAN": 0.156, "PBEsol": 0.14, "LDA": 0.144, "HSE06": 0.153}, {"member": "Ca in place of Al, with a charge of −1", "r²SCAN+rVV10": 0.132, "r²SCAN": 0.121, "PBEsol": 0.145, "LDA": 0.152, "HSE06": 0.134}, {"member": "Cr in place of Al, neutral", "note": "In LDA the filled and empty levels of one structure lie only 0.11 eV apart, so its charges may not be where they are named.", "r²SCAN+rVV10": 0.227, "r²SCAN": 0.225, "PBEsol": 0.229, "LDA": 0.231, "HSE06": 0.231}, {"member": "Fe in place of Al, neutral", "r²SCAN+rVV10": 0.019, "r²SCAN": 0.018, "PBEsol": 0.029, "LDA": 0.029, "HSE06": 0.018}, {"member": "Ga in place of Al, neutral", "r²SCAN+rVV10": 0.002, "r²SCAN": 0.002, "PBEsol": 0.001, "LDA": 0.001, "HSE06": 0.002}, {"member": "Gd in place of Al, neutral", "note": "The lowest place is at an end of the range, so a deeper one may lie beyond it.", "r²SCAN+rVV10": 0.058, "r²SCAN": 0.058, "PBEsol": 0.044, "LDA": 0.046, "HSE06": 0.053}, {"member": "Ge in place of Al, with a charge of +1", "r²SCAN+rVV10": 0.005, "r²SCAN": 0.005, "PBEsol": 0.009, "LDA": 0.009, "HSE06": 0.012}, {"member": "Hf in place of Al, with a charge of +1", "r²SCAN+rVV10": 0.025, "r²SCAN": 0.02, "PBEsol": 0.046, "LDA": 0.047, "HSE06": 0.041}, {"member": "In in place of Al, neutral", "r²SCAN+rVV10": 0.022, "r²SCAN": 0.023, "PBEsol": 0.015, "LDA": 0.015, "HSE06": 0.02}, {"member": "La in place of Al, neutral", "note": "The lowest place is at an end of the range, so a deeper one may lie beyond it.", "r²SCAN+rVV10": 0.081, "r²SCAN": 0.082, "PBEsol": 0.064, "LDA": 0.067, "HSE06": 0.073}, {"member": "Lu in place of Al, neutral", "r²SCAN+rVV10": 0.04, "r²SCAN": 0.041, "PBEsol": 0.045, "LDA": 0.047, "HSE06": 0.049}, {"member": "Mg in place of Al, with a charge of −1", "r²SCAN+rVV10": 0.069, "r²SCAN": 0.064, "PBEsol": 0.073, "LDA": 0.077, "HSE06": 0.069}, {"member": "Sc in place of Al, neutral", "r²SCAN+rVV10": 0.075, "r²SCAN": 0.068, "PBEsol": 0.085, "LDA": 0.09, "HSE06": 0.077}, {"member": "Si in place of Al, with a charge of +1", "r²SCAN+rVV10": 0.094, "r²SCAN": 0.093, "PBEsol": 0.091, "LDA": 0.092, "HSE06": 0.095}, {"member": "Ta in place of Al, with a charge of +2", "r²SCAN+rVV10": 0.098, "r²SCAN": 0.098, "PBEsol": 0.107, "LDA": 0.105, "HSE06": 0.105}, {"member": "Ti in place of Al, with a charge of +1", "r²SCAN+rVV10": 0.077, "r²SCAN": 0.074, "PBEsol": 0.095, "LDA": 0.097, "HSE06": 0.084}, {"member": "Y in place of Al, neutral", "r²SCAN+rVV10": 0.071, "r²SCAN": 0.062, "PBEsol": 0.088, "LDA": 0.092, "HSE06": 0.082}, {"member": "Yb in place of Al, neutral", "r²SCAN+rVV10": 0.045, "r²SCAN": 0.044, "PBEsol": 0.059, "LDA": 0.061, "HSE06": 0.057}, {"member": "Zn in place of Al, with a charge of −1", "r²SCAN+rVV10": 0.037, "r²SCAN": 0.035, "PBEsol": 0.043, "LDA": 0.04, "HSE06": 0.041}, {"member": "Zr in place of Al, with a charge of +1", "r²SCAN+rVV10": 0.052, "r²SCAN": 0.043, "PBEsol": 0.075, "LDA": 0.079, "HSE06": 0.066}, {"member": "a vacancy of Al, with a charge of −3", "r²SCAN+rVV10": 0.611, "r²SCAN": 0.59, "PBEsol": 0.602, "LDA": 0.622, "HSE06": 0.604}], "agreement": {"margin": 0.02, "all methods": {"on_each_member's_sign": {"agree": 17, "disagree": 0, "too_close_to_tell": 5}, "on_each_pair's_order": {"agree": 161, "disagree": 0, "too_close_to_tell": 70}}, "r²SCAN against r²SCAN+rVV10": {"on_each_member's_sign": {"agree": 18, "disagree": 0, "too_close_to_tell": 4}, "on_each_pair's_order": {"agree": 181, "disagree": 0, "too_close_to_tell": 50}, "mean_difference": -0.00305, "mean_absolute_difference_as_percent_of_the_mean_size": 3.9, "mean_absolute_difference_in_changes_between_members_as_percent_of_their_mean_size": 5.3}, "PBEsol against r²SCAN+rVV10": {"on_each_member's_sign": {"agree": 18, "disagree": 0, "too_close_to_tell": 4}, "on_each_pair's_order": {"agree": 167, "disagree": 0, "too_close_to_tell": 64}, "mean_difference": 0.00327, "mean_absolute_difference_as_percent_of_the_mean_size": 10.8, "mean_absolute_difference_in_changes_between_members_as_percent_of_their_mean_size": 13.3}, "LDA against r²SCAN+rVV10": {"on_each_member's_sign": {"agree": 18, "disagree": 0, "too_close_to_tell": 4}, "on_each_pair's_order": {"agree": 167, "disagree": 0, "too_close_to_tell": 64}, "mean_difference": 0.00582, "mean_absolute_difference_as_percent_of_the_mean_size": 11.8, "mean_absolute_difference_in_changes_between_members_as_percent_of_their_mean_size": 13.8}, "HSE06 against r²SCAN+rVV10": {"on_each_member's_sign": {"agree": 18, "disagree": 0, "too_close_to_tell": 4}, "on_each_pair's_order": {"agree": 173, "disagree": 0, "too_close_to_tell": 58}, "mean_difference": 0.0035, "mean_absolute_difference_as_percent_of_the_mean_size": 5.7, "mean_absolute_difference_in_changes_between_members_as_percent_of_their_mean_size": 7.0}}}, {"quantity": "the barrier of the step through the defect, as the mean of its two directions, less the clean wall's, in eV", "methods_and_checks": ["Plane-wave PAW DFT at 0 K in the DFT code. The structures are r²SCAN+rVV10's, and the other methods are single points on those, scaled to their own lattices. These barriers are for a periodic cell, and none has been checked against a measurement. In AlN eight defects' effects on one changed by 100% of their mean size, on average, in a cell of twice the area."], "members": [{"member": "B in place of Al, neutral", "r²SCAN+rVV10": -0.311, "r²SCAN": -0.318, "PBEsol": -0.21, "LDA": -0.206, "HSE06": -0.267}, {"member": "Be in place of Al, with a charge of −1", "r²SCAN+rVV10": -0.115, "r²SCAN": -0.118, "PBEsol": -0.092, "LDA": -0.1, "HSE06": -0.112}, {"member": "Ca in place of Al, with a charge of −1", "r²SCAN+rVV10": -0.2, "r²SCAN": -0.189, "PBEsol": -0.184, "LDA": -0.204, "HSE06": -0.18}, {"member": "Cr in place of Al, neutral", "note": "In LDA the filled and empty levels of one structure lie only 0.11 eV apart, so its charges may not be where they are named.", "r²SCAN+rVV10": -0.191, "r²SCAN": -0.184, "PBEsol": -0.148, "LDA": -0.155, "HSE06": -0.166}, {"member": "Fe in place of Al, neutral", "r²SCAN+rVV10": -0.08, "r²SCAN": -0.078, "PBEsol": -0.09, "LDA": -0.093, "HSE06": -0.071}, {"member": "Ga in place of Al, neutral", "r²SCAN+rVV10": 0.005, "r²SCAN": 0.007, "PBEsol": 0.005, "LDA": 0.007, "HSE06": 0.009}, {"member": "Gd in place of Al, neutral", "note": "The lowest place is at an end of the range, so a deeper one may lie beyond it.", "r²SCAN+rVV10": -0.214, "r²SCAN": -0.207, "PBEsol": -0.202, "LDA": -0.212, "HSE06": -0.204}, {"member": "Ge in place of Al, with a charge of +1", "r²SCAN+rVV10": 0.216, "r²SCAN": 0.219, "PBEsol": 0.2, "LDA": 0.202, "HSE06": 0.242}, {"member": "Hf in place of Al, with a charge of +1", "r²SCAN+rVV10": -0.27, "r²SCAN": -0.264, "PBEsol": -0.249, "LDA": -0.261, "HSE06": -0.273}, {"member": "In in place of Al, neutral", "r²SCAN+rVV10": -0.057, "r²SCAN": -0.05, "PBEsol": -0.05, "LDA": -0.052, "HSE06": -0.042}, {"member": "La in place of Al, neutral", "note": "The lowest place is at an end of the range, so a deeper one may lie beyond it.", "r²SCAN+rVV10": -0.266, "r²SCAN": -0.258, "PBEsol": -0.246, "LDA": -0.259, "HSE06": -0.25}, {"member": "Lu in place of Al, neutral", "r²SCAN+rVV10": -0.191, "r²SCAN": -0.184, "PBEsol": -0.179, "LDA": -0.188, "HSE06": -0.186}, {"member": "Mg in place of Al, with a charge of −1", "r²SCAN+rVV10": -0.117, "r²SCAN": -0.111, "PBEsol": -0.103, "LDA": -0.113, "HSE06": -0.107}, {"member": "Sc in place of Al, neutral", "r²SCAN+rVV10": -0.176, "r²SCAN": -0.169, "PBEsol": -0.163, "LDA": -0.174, "HSE06": -0.167}, {"member": "Si in place of Al, with a charge of +1", "r²SCAN+rVV10": 0.583, "r²SCAN": 0.588, "PBEsol": 0.539, "LDA": 0.544, "HSE06": 0.605}, {"member": "Ta in place of Al, with a charge of +2", "r²SCAN+rVV10": -0.352, "r²SCAN": -0.349, "PBEsol": -0.323, "LDA": -0.342, "HSE06": -0.361}, {"member": "Ti in place of Al, with a charge of +1", "r²SCAN+rVV10": -0.227, "r²SCAN": -0.229, "PBEsol": -0.214, "LDA": -0.222, "HSE06": -0.231}, {"member": "Y in place of Al, neutral", "r²SCAN+rVV10": -0.214, "r²SCAN": -0.206, "PBEsol": -0.203, "LDA": -0.213, "HSE06": -0.204}, {"member": "Yb in place of Al, neutral", "r²SCAN+rVV10": -0.199, "r²SCAN": -0.192, "PBEsol": -0.187, "LDA": -0.197, "HSE06": -0.191}, {"member": "Zn in place of Al, with a charge of −1", "r²SCAN+rVV10": -0.094, "r²SCAN": -0.088, "PBEsol": -0.082, "LDA": -0.087, "HSE06": -0.081}, {"member": "Zr in place of Al, with a charge of +1", "r²SCAN+rVV10": -0.315, "r²SCAN": -0.309, "PBEsol": -0.291, "LDA": -0.306, "HSE06": -0.312}, {"member": "a vacancy of Al, with a charge of −3", "note": "Band 2 has more humps than its images resolve, so a lower form or path may have been missed. Band 5 has more humps than its images resolve, so a lower form or path may have been missed.", "r²SCAN+rVV10": -0.75, "r²SCAN": -0.733, "PBEsol": -0.687, "LDA": -0.726, "HSE06": -0.717}], "agreement": {"margin": 0.02, "all methods": {"on_each_member's_sign": {"agree": 21, "disagree": 0, "too_close_to_tell": 1}, "on_each_pair's_order": {"agree": 196, "disagree": 2, "too_close_to_tell": 33}}, "r²SCAN against r²SCAN+rVV10": {"on_each_member's_sign": {"agree": 21, "disagree": 0, "too_close_to_tell": 1}, "on_each_pair's_order": {"agree": 211, "disagree": 0, "too_close_to_tell": 20}, "mean_difference": 0.00514, "mean_absolute_difference_as_percent_of_the_mean_size": 2.7, "mean_absolute_difference_in_changes_between_members_as_percent_of_their_mean_size": 2.2}, "PBEsol against r²SCAN+rVV10": {"on_each_member's_sign": {"agree": 21, "disagree": 0, "too_close_to_tell": 1}, "on_each_pair's_order": {"agree": 204, "disagree": 2, "too_close_to_tell": 25}, "mean_difference": 0.0171, "mean_absolute_difference_as_percent_of_the_mean_size": 10.0, "mean_absolute_difference_in_changes_between_members_as_percent_of_their_mean_size": 11.8}, "LDA against r²SCAN+rVV10": {"on_each_member's_sign": {"agree": 21, "disagree": 0, "too_close_to_tell": 1}, "on_each_pair's_order": {"agree": 200, "disagree": 2, "too_close_to_tell": 29}, "mean_difference": 0.00809, "mean_absolute_difference_as_percent_of_the_mean_size": 6.2, "mean_absolute_difference_in_changes_between_members_as_percent_of_their_mean_size": 9.6}, "HSE06 against r²SCAN+rVV10": {"on_each_member's_sign": {"agree": 21, "disagree": 0, "too_close_to_tell": 1}, "on_each_pair's_order": {"agree": 206, "disagree": 0, "too_close_to_tell": 25}, "mean_difference": 0.0122, "mean_absolute_difference_as_percent_of_the_mean_size": 5.9, "mean_absolute_difference_in_changes_between_members_as_percent_of_their_mean_size": 6.0}}}, {"quantity": "the highest climb to pass the defect, in the harder direction, less the clean wall's barrier, in eV", "methods_and_checks": ["Plane-wave PAW DFT at 0 K in the DFT code. The structures are r²SCAN+rVV10's, and the other methods are single points on those, scaled to their own lattices. These barriers are for a periodic cell, and none has been checked against a measurement. In AlN eight defects' effects on one changed by 100% of their mean size, on average, in a cell of twice the area."], "members": [{"member": "B in place of Al, neutral", "r²SCAN+rVV10": 0.217, "r²SCAN": 0.223, "PBEsol": 0.2, "LDA": 0.197, "HSE06": 0.223}, {"member": "Be in place of Al, with a charge of −1", "r²SCAN+rVV10": 0.178, "r²SCAN": 0.181, "PBEsol": 0.159, "LDA": 0.163, "HSE06": 0.176}, {"member": "Ca in place of Al, with a charge of −1", "r²SCAN+rVV10": 0.309, "r²SCAN": 0.31, "PBEsol": 0.286, "LDA": 0.283, "HSE06": 0.317}, {"member": "Cr in place of Al, neutral", "note": "In LDA the filled and empty levels of one structure lie only 0.11 eV apart, so its charges may not be where they are named.", "r²SCAN+rVV10": 0.273, "r²SCAN": 0.271, "PBEsol": 0.254, "LDA": 0.263, "HSE06": 0.27}, {"member": "Fe in place of Al, neutral", "r²SCAN+rVV10": 0.094, "r²SCAN": 0.092, "PBEsol": 0.091, "LDA": 0.093, "HSE06": 0.078}, {"member": "Ga in place of Al, neutral", "r²SCAN+rVV10": 0.115, "r²SCAN": 0.115, "PBEsol": 0.101, "LDA": 0.104, "HSE06": 0.108}, {"member": "Gd in place of Al, neutral", "note": "The lowest place is at an end of the range, so a deeper one may lie beyond it.", "r²SCAN+rVV10": 0.177, "r²SCAN": 0.18, "PBEsol": 0.143, "LDA": 0.148, "HSE06": 0.161}, {"member": "Ge in place of Al, with a charge of +1", "r²SCAN+rVV10": 0.306, "r²SCAN": 0.308, "PBEsol": 0.283, "LDA": 0.292, "HSE06": 0.332}, {"member": "Hf in place of Al, with a charge of +1", "r²SCAN+rVV10": 0.062, "r²SCAN": 0.055, "PBEsol": 0.079, "LDA": 0.082, "HSE06": 0.074}, {"member": "In in place of Al, neutral", "r²SCAN+rVV10": 0.274, "r²SCAN": 0.274, "PBEsol": 0.244, "LDA": 0.25, "HSE06": 0.258}, {"member": "La in place of Al, neutral", "note": "The lowest place is at an end of the range, so a deeper one may lie beyond it.", "r²SCAN+rVV10": 0.251, "r²SCAN": 0.252, "PBEsol": 0.193, "LDA": 0.202, "HSE06": 0.227}, {"member": "Lu in place of Al, neutral", "r²SCAN+rVV10": 0.13, "r²SCAN": 0.128, "PBEsol": 0.124, "LDA": 0.127, "HSE06": 0.138}, {"member": "Mg in place of Al, with a charge of −1", "r²SCAN+rVV10": 0.156, "r²SCAN": 0.152, "PBEsol": 0.158, "LDA": 0.162, "HSE06": 0.158}, {"member": "Sc in place of Al, neutral", "r²SCAN+rVV10": 0.153, "r²SCAN": 0.145, "PBEsol": 0.143, "LDA": 0.153, "HSE06": 0.147}, {"member": "Si in place of Al, with a charge of +1", "r²SCAN+rVV10": 0.645, "r²SCAN": 0.646, "PBEsol": 0.604, "LDA": 0.614, "HSE06": 0.666}, {"member": "Ta in place of Al, with a charge of +2", "r²SCAN+rVV10": 0.156, "r²SCAN": 0.161, "PBEsol": 0.142, "LDA": 0.139, "HSE06": 0.155}, {"member": "Ti in place of Al, with a charge of +1", "r²SCAN+rVV10": 0.119, "r²SCAN": 0.116, "PBEsol": 0.129, "LDA": 0.133, "HSE06": 0.124}, {"member": "Y in place of Al, neutral", "r²SCAN+rVV10": 0.173, "r²SCAN": 0.162, "PBEsol": 0.178, "LDA": 0.185, "HSE06": 0.179}, {"member": "Yb in place of Al, neutral", "r²SCAN+rVV10": 0.14, "r²SCAN": 0.136, "PBEsol": 0.142, "LDA": 0.147, "HSE06": 0.149}, {"member": "Zn in place of Al, with a charge of −1", "r²SCAN+rVV10": 0.17, "r²SCAN": 0.171, "PBEsol": 0.165, "LDA": 0.156, "HSE06": 0.179}, {"member": "Zr in place of Al, with a charge of +1", "r²SCAN+rVV10": 0.091, "r²SCAN": 0.082, "PBEsol": 0.109, "LDA": 0.115, "HSE06": 0.1}, {"member": "a vacancy of Al, with a charge of −3", "note": "Band 2 has more humps than its images resolve, so a lower form or path may have been missed. Band 5 has more humps than its images resolve, so a lower form or path may have been missed.", "r²SCAN+rVV10": 0.814, "r²SCAN": 0.795, "PBEsol": 0.801, "LDA": 0.825, "HSE06": 0.814}], "agreement": {"margin": 0.02, "all methods": {"on_each_member's_sign": {"agree": 22, "disagree": 0}, "on_each_pair's_order": {"agree": 179, "disagree": 0, "too_close_to_tell": 52}}, "r²SCAN against r²SCAN+rVV10": {"on_each_member's_sign": {"agree": 22, "disagree": 0}, "on_each_pair's_order": {"agree": 201, "disagree": 0, "too_close_to_tell": 30}, "mean_difference": -0.00218, "mean_absolute_difference_as_percent_of_the_mean_size": 1.9, "mean_absolute_difference_in_changes_between_members_as_percent_of_their_mean_size": 3.9}, "PBEsol against r²SCAN+rVV10": {"on_each_member's_sign": {"agree": 22, "disagree": 0}, "on_each_pair's_order": {"agree": 184, "disagree": 0, "too_close_to_tell": 47}, "mean_difference": -0.0125, "mean_absolute_difference_as_percent_of_the_mean_size": 7.7, "mean_absolute_difference_in_changes_between_members_as_percent_of_their_mean_size": 12.8}, "LDA against r²SCAN+rVV10": {"on_each_member's_sign": {"agree": 22, "disagree": 0}, "on_each_pair's_order": {"agree": 184, "disagree": 0, "too_close_to_tell": 47}, "mean_difference": -0.00773, "mean_absolute_difference_as_percent_of_the_mean_size": 7.2, "mean_absolute_difference_in_changes_between_members_as_percent_of_their_mean_size": 13.1}, "HSE06 against r²SCAN+rVV10": {"on_each_member's_sign": {"agree": 22, "disagree": 0}, "on_each_pair's_order": {"agree": 195, "disagree": 0, "too_close_to_tell": 36}, "mean_difference": 0.00136, "mean_absolute_difference_as_percent_of_the_mean_size": 4.2, "mean_absolute_difference_in_changes_between_members_as_percent_of_their_mean_size": 8.4}}}]}